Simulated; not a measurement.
{"formula": "Cu2SnO3", "space_group": "Imm2", "property": "orbital make-up of the electronic states", "method": {"name": "r²SCAN, with Löwdin's projections of the states", "program": "our DFT code", "known_error": "In our tests on 61 crystals, our DFT code and VASP agreed within 0.05 eV on a centre and 1 point on a share nine times in ten, but another choice of orbitals often changes a share by 10 to 60% of itself, and typically moves a centre by 0.1 eV, or by 0.3 for an early metal's d and 0.7 for a metal's p."}, "notes": ["Our DFT code projects the states on free atoms' orbitals, made orthogonal by Löwdin's method, and our own script averages over energy, so counts and shares are approximate.", "A shell's centre is the mean energy of the middle 80% of its filled states, over all its element's atoms, and its marks are the means around their 10% and 90% points. Its count includes its share of the bonds, so a formally empty shell has one too.", "What a shell has below the lowest energy that is counted, as in the 2s bands of N, O and F, is left out, so its count can be short.", "Energies are from the Fermi level, and states are counted down to −12 eV, or −17 for Sn 5s. A shell may have gaps between its marks, so its centre is a mean and needn't be a level. Weight in a distant band can pull a mark far out, and the centre too.", "Densities of states are of both spins, and are converged to about 5%, except beside narrow peaks and in dips. Those at the Fermi level are averaged over about 0.1 eV, so beside a steep edge they take in its tail.", "The rest of the states lies in shells that aren't named, such as most elements' outer s, or in no orbital, as between the atoms. Most metals' empty p shells aren't projected on, so their neighbours' counts and shares take in part of that weight.", "These states are calculated without spin–orbit coupling, which would split Sn 5p.", "The remaining notes are on the crystal's structure and ground state.", "r²SCAN puts Cu's and Ag's filled d levels too high, so such a compound's gap is typically 0.8 to 1.5 eV too narrow, and can close."], "caution": "The crystal's structure or ground state is in some doubt; see the notes after the results.", "values": {"filled_shells": {"Cu 3d": {"electrons_per_atom": 9.7, "centre_eV": -1.55, "lower_mark_eV": -3.5, "upper_mark_eV": -0.7}, "Sn 5s": {"electrons_per_atom": 0.8, "centre_eV": -8.17, "lower_mark_eV": -9.6, "upper_mark_eV": -1.5}, "Sn 5p": {"electrons_per_atom": 1.0, "centre_eV": -6.28, "lower_mark_eV": -7.5, "upper_mark_eV": -2.6}, "O 2p": {"electrons_per_atom": 5.1, "centre_eV": -5.57, "lower_mark_eV": -7.6, "upper_mark_eV": -2.9}}, "states_at_the_fermi_level_per_eV_per_atom": 0.18, "mean_states_per_eV_per_atom_in_ranges_from_the_fermi_level": {"−1.5 to 0 eV": 1.11, "−0.3 to 0 eV": 0.19, "0 to 0.3 eV": 0.16, "0 to 1.5 eV": 0.14}, "shares_at_the_fermi_level_percent": {"Cu 3d": 61, "O 2p": 29, "Sn 5s": 4, "Sn 5p": 1, "the rest": 5}, "states_at_the_fermi_level_per_eV_per_atom_of_its_element": {"Cu 3d": 0.33, "Sn 5s": 0.039, "Sn 5p": 0.008, "O 2p": 0.1}}, "structure": {"cell": {"a": 3.398, "b": 11.093, "c": 4.128}, "sites": [["Cu", "4d", 0, 0.2908, 0], ["Sn", "2a", 0, 0, 0.0141], ["O", "2b", 0, 0.5, 0.2587], ["O", "4d", 0, 0.1489, 0.2837]], "relaxed_in": "r²SCAN", "starting_structure": "a guess, made by putting other elements into a known structure and scaling its cell"}, "ground_state": {"method": "r²SCAN", "program": "our DFT code", "energy_above_hull_meV_per_atom": 345, "magnetic_order": "none"}, "notes_on_the_results": {"notes": ["Within 1.5 eV of the Fermi level the density of states, per eV and atom and averaged over about 0.1 eV, is highest (2.31) at the lower end of that range. Within 1.5 eV of the Fermi level it is lowest (0.12) at +0.50 eV.", "The remaining notes are on the crystal's structure and ground state.", "The crystal's relaxation moved far from the starting structure.", "Another structure of this formula, one built by analogy in space group P6_322, lies 225 meV per atom below the crystal."]}, "run_times": {"this_property": ["Our DFT code, r²SCAN single point with density of states (6 atoms, 11×11×11 k-mesh, 20×20×20 k-mesh for the density of states): 27 s on 16 vCPUs (AMD EPYC)."]}}